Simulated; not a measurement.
{"formula": "Lu3NbO7", "space_group": "P-1", "property": "Bader charges", "method": {"name": "r²SCAN, with Bader's analysis of the density", "program": "our DFT code", "known_error": "In our tests on over 100 crystals, our DFT code's and VASP's mean charges of an element differed by 0.01 e in the median, and by about 0.3 e at most, in perchlorates, where our DFT code's match a calculation with all the electrons."}, "notes": ["Sites are numbered by element in the order of the structure's list, and are given only where an element's atoms differ by 0.05 e or more.", "A Bader charge is not an oxidation state: in a salt it's usually smaller, and in an alloy it also counts how the atoms share the space.", "Our own script averages the atoms' charges, and gives any maximum of the density on a bond between two like atoms of a non-metal or metalloid to those atoms.", "The remaining notes are on the crystal's structure and ground state.", "In a wide-gap oxide of Ti, V, Nb, Ta, Mo or W, the gap in r²SCAN is typically 0 to 15% below the measured edge of absorption, by our tests."], "structure": {"cell": {"a": 6.228, "b": 6.35, "c": 7.438, "alpha": 73.33, "beta": 89.55, "gamma": 82.2}, "sites": [["Lu", "2i", 0.2651, 0.4609, 0.3851], ["Lu", "2i", 0.2675, 0.4527, 0.8953], ["Lu", "2i", 0.4539, 0.993, 0.749], ["Nb", "1a", 0, 0, 0], ["Nb", "1b", 0, 0, 0.5], ["O", "2i", 0.0729, 0.6614, 0.1104], ["O", "2i", 0.0789, 0.6765, 0.5447], ["O", "2i", 0.0963, 0.9482, 0.7641], ["O", "2i", 0.2937, 0.0687, 0.0204], ["O", "2i", 0.2948, 0.0742, 0.4467], ["O", "2i", 0.4441, 0.3463, 0.6661], ["O", "2i", 0.4632, 0.36, 0.1592]], "relaxed_in": "r²SCAN", "starting_structure": "a guess, made by putting other elements into another crystal's structure, and relaxing or resizing it with learned potentials"}, "values": {"mean_charges_e": {"Lu": 2.22, "Nb": 2.91, "O": -1.37}, "charges_of_unlike_sites_e": {"O1": -1.39, "O2": -1.35, "O3": -1.31, "O4": -1.34, "O5": -1.35, "O6": -1.43, "O7": -1.42}, "mean_basin_volumes_Å3": {"Lu": 11.9, "Nb": 8.8, "O": 13.6}}, "ground_state": {"method": "r²SCAN", "program": "our DFT code", "energy_above_hull_meV_per_atom": 27, "magnetic_order": "none"}, "run_times": {"this_property": ["Our DFT code, r²SCAN single point with Bader charges (22 atoms, 144 k-points): 25 s on 16 vCPUs (AMD EPYC)."]}}